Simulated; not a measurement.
{"formula": "Sc3VO7", "space_group": "C222_1", "property": "orbital make-up of the electronic states", "method": {"name": "r²SCAN, with Löwdin's projections of the states", "program": "our DFT code", "known_error": "In our tests on 61 crystals, our DFT code and VASP agreed within 0.05 eV on a centre and 1 point on a share nine times in ten, but another choice of orbitals often changes a share by 10 to 60% of itself, and typically moves a centre by 0.1 eV, or by 0.3 for an early metal's d and 0.7 for a metal's p."}, "notes": ["Our DFT code projects the states on free atoms' orbitals, made orthogonal by Löwdin's method, and our own script averages over energy, so counts and shares are approximate.", "A shell's centre is the mean energy of the middle 80% of its filled states, over all its element's atoms, and its marks are the means around their 10% and 90% points. Its count includes its share of the bonds, so a formally empty shell has one too.", "What a shell has below the lowest energy that is counted, as in the 2s bands of N, O and F, is left out, so its count can be short.", "Energies are from the valence-band top, and states are counted down to −12 eV. A shell may have gaps between its marks, so its centre is a mean and needn't be a level. Weight in a distant band can pull a mark far out, and the centre too.", "The shares of the highest filled and the lowest empty state are means over any states that are degenerate with them. Those within 0.3 eV can differ, since a flatter band nearby can outweigh that state.", "The rest of the states lies in shells that aren't named, such as most elements' outer s, or in no orbital, as between the atoms. Most metals' empty p shells aren't projected on, so their neighbours' counts and shares take in part of that weight.", "The d shell of Sc is wide enough to take in part of the neighbours' states, so its weight in the filled states can be too high.", "The remaining notes are on the crystal's structure and ground state.", "The gap in r²SCAN is typically 20 to 30% too narrow, by our tests."], "structure": {"cell": {"a": 7.125, "b": 9.779, "c": 6.895}, "sites": [["Sc", "4a", 0.0582, 0, 0], ["Sc", "8c", 0.2294, 0.2712, 0.7621], ["V", "4a", 0.5133, 0, 0], ["O", "4b", 0, 0.1265, 0.25], ["O", "4b", 0, 0.5685, 0.25], ["O", "4b", 0, 0.8539, 0.25], ["O", "8c", 0.1711, 0.3713, 0.0558], ["O", "8c", 0.2049, 0.3735, 0.4761]], "relaxed_in": "r²SCAN", "starting_structure": "a guess, made by putting other elements into a known structure and scaling its cell"}, "values": {"filled_shells": {"Sc 3d": {"electrons_per_atom": 1.2, "centre_eV": -2.51, "lower_mark_eV": -4.5, "upper_mark_eV": -0.9}, "V 3d": {"electrons_per_atom": 2.8, "centre_eV": -4.12, "lower_mark_eV": -5.4, "upper_mark_eV": -1.7}, "O 2p": {"electrons_per_atom": 4.9, "centre_eV": -2.33, "lower_mark_eV": -4.6, "upper_mark_eV": -0.6}}, "shares_within_0.3_eV_of_the_valence_band_top_percent": {"O 2p": 93, "Sc 3d": 4, "V 3d": 1, "the rest": 2}, "shares_within_0.3_eV_of_the_conduction_band_bottom_percent": {"V 3d": 74, "O 2p": 20, "Sc 3d": 4, "the rest": 2}, "shares_of_the_highest_filled_state_percent": {"O 2p": 96, "Sc 3d": 3, "the rest": 1}, "shares_of_the_lowest_empty_state_percent": {"V 3d": 77, "O 2p": 16, "Sc 3d": 6, "the rest": 1}}, "ground_state": {"method": "r²SCAN", "program": "our DFT code", "energy_above_hull_meV_per_atom": 70, "magnetic_order": "none"}, "run_times": {"this_property": ["Our DFT code, r²SCAN single point with density of states (22 atoms, 100 k-points, 800-point k-mesh for the density of states): 53 s on 16 vCPUs (AMD EPYC)."]}}